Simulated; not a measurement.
{"series": "Adsorption of AlMeCl2 on α-Al₂O₃(0001)", "what_changes": "how the surface is ended", "about": "These values are gathered from the members' own records, and the series may have further members that aren't given here. A pair of members is compared in the methods that have both. The methods disagree on it if two put it in opposite orders, each by more than any stated margin, and it's otherwise too close to tell if one is within that margin. Signs are counted likewise. A percentage is null where the mean size is within the margin. Agreement between methods doesn't show that they're right.", "quantities": [{"quantity": "adsorption energy, in eV", "methods_and_checks": ["Plane-wave PAW DFT, with one adsorbate in a periodic slab's cell. A learned potential proposed the poses, r²SCAN+rVV10 relaxed the best, and the other functionals took its lowest structure, which they relaxed again on metals and left as it was elsewhere, so another form may be lower in them. Each value is for the lowest structure found in which the adsorbate stays whole, counted from the clean slab and the free adsorbate, and is negative for binding. A member that reacted in every start, or in effect in its lowest structure, is missing. Reactions weren't searched for and no barrier was calculated, so a member with no remark on a lower product may be only metastable too. Members can also differ in their cell, as each one's coverage shows, and unlike surfaces in their slab's thickness and in how fully they're ended."], "members": [{"member": "bare α-Al₂O₃(0001)", "note": "0.7 per nm²; Al bonded to the surface's O at 1.86 Å; counted from the monomer, though its vapour can be largely dimers; its class is unchecked against measurements", "r²SCAN+rVV10": -5.03, "rev-vdW-DF2": -4.6, "RPBE-D3": -4.43, "HSE06-D3": -5.17, "ωB97M-V": -4.97}, {"member": "fluorinated α-Al₂O₃(0001), with 15.3 bridging F per nm²", "note": "0.7 per nm²; no bond to the surface; counted from the monomer, though its vapour can be largely dimers; its class is unchecked against measurements", "r²SCAN+rVV10": -0.42, "rev-vdW-DF2": -0.34, "RPBE-D3": -0.36, "HSE06-D3": -0.53, "ωB97M-V": -0.45}, {"member": "hydroxylated α-Al₂O₃(0001), with 15.3 bridging OH per nm²", "note": "0.7 per nm²; Al bonded to the surface's O at 1.85 Å, hydrogen-bonded; counted from the monomer, though its vapour can be largely dimers; its class is unchecked against measurements", "r²SCAN+rVV10": -2.27, "rev-vdW-DF2": -2.05, "RPBE-D3": -2.05, "HSE06-D3": -2.4, "ωB97M-V": -2.27}], "agreement": {"margin": 0.05, "all methods": {"on_each_member's_sign": {"agree": 3, "disagree": 0}, "on_each_pair's_order": {"agree": 3, "disagree": 0}}, "rev-vdW-DF2 against r²SCAN+rVV10": {"on_each_member's_sign": {"agree": 3, "disagree": 0}, "on_each_pair's_order": {"agree": 3, "disagree": 0}, "mean_difference": 0.243, "mean_absolute_difference_as_percent_of_the_mean_size": 9.5, "mean_absolute_difference_in_changes_between_members_as_percent_of_their_mean_size": 7.6}, "RPBE-D3 against r²SCAN+rVV10": {"on_each_member's_sign": {"agree": 3, "disagree": 0}, "on_each_pair's_order": {"agree": 3, "disagree": 0}, "mean_difference": 0.293, "mean_absolute_difference_as_percent_of_the_mean_size": 11.4, "mean_absolute_difference_in_changes_between_members_as_percent_of_their_mean_size": 11.7}, "HSE06-D3 against r²SCAN+rVV10": {"on_each_member's_sign": {"agree": 3, "disagree": 0}, "on_each_pair's_order": {"agree": 3, "disagree": 0}, "mean_difference": -0.127, "mean_absolute_difference_as_percent_of_the_mean_size": 4.9, "mean_absolute_difference_in_changes_between_members_as_percent_of_their_mean_size": 0.7}, "ωB97M-V against r²SCAN+rVV10": {"on_each_member's_sign": {"agree": 3, "disagree": 0}, "on_each_pair's_order": {"agree": 3, "disagree": 0}, "mean_difference": 0.01, "mean_absolute_difference_as_percent_of_the_mean_size": 1.2, "mean_absolute_difference_in_changes_between_members_as_percent_of_their_mean_size": 2.0}}}]}